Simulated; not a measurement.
{"series": "Reactions with HCOOH in the gas: protolysis, by its H–HCOO, at a precursor's EtCp", "what_changes": "the precursor, which may be a fragment of one or the product of its earlier exchanges, and may never have been made", "about": "These values are gathered from the members' own records, and the series may have further members that aren't given here. A pair of members is compared in the methods that have both. The methods disagree on it if two put it in opposite orders, each by more than any stated margin, and it's otherwise too close to tell if one is within that margin. Signs are counted likewise. A percentage is null where the mean size is within the margin. Agreement between methods doesn't show that they're right.", "quantities": [{"quantity": "the reaction's enthalpy at 298 K, in kJ/mol", "methods_and_checks": ["Single points in def2-TZVPD in PySCF, on ωB97X-D3(BJ) structures (or in a few cases ωB97X-V's) that the learned potential OrbMol-v2 proposed, with harmonic thermal terms. Each is one reaction of free molecules in the gas, which was listed by rule, and the pair may react faster in another way. Against measurements on small molecules, ωB97M-V missed three of our five marks. Its reaction enthalpies are off by 7 kJ/mol on average (8%) in 27 cases with no transition metal, which passed, and by 20 (24%) in 14 with one, which missed. Its 16 rates of abstraction are off threefold on average, which passed. Its 12 other rates are off twentyfold, and their changes between like cases by 106%, which missed. The worst are its only two of transition metals: Ti(NMe2)4 with NH3 is ten million times too slow, for no known reason, and Fe(CO)4 with H2, which changes spin, 20,000 times too fast. Its 20 activation energies are off by 7 kJ/mol (42%), which missed. In that order CCSD(T), which lacks that Ti case, is off by 6%, 16%, elevenfold, eightfold and 21%. Four more cases have no calculated rate. Nearly all the rates are of silanes and germanes, and none is of Mo, W, Ru, Rh or Ir, nor of an exchange between centres, a silylation, an addition to an oxo or a transfer of O."], "members": [{"member": "Co(EtCp)2 + HCOOH → Co(EtCp)(HCOO) + EtCpH (EtCp is ethylcyclopentadienyl, C7H9) (Co(EtCp)(HCOO) as a quartet)", "note": "Its own record has doubts.", "ωB97M-V": 15.2, "PW6B95-D3(BJ)": 28.8, "PBE0-D3(BJ)": 19.5, "r²SCAN-D4": 65.5}, {"member": "Ir(EtCp)(CO)2 + HCOOH → Ir(HCOO)(CO)2 + EtCpH (EtCp is ethylcyclopentadienyl, C7H9)", "note": "Its own record has doubts.", "ωB97M-V": 69.3, "PW6B95-D3(BJ)": 69.7, "PBE0-D3(BJ)": 73.3, "r²SCAN-D4": 54.1}, {"member": "Ir(EtCp)(chd) + HCOOH → Ir(HCOO)(chd) + EtCpH (EtCp is ethylcyclopentadienyl, C7H9) (chd is 1,3-cyclohexadiene, C6H8)", "ωB97M-V": 125.4, "PW6B95-D3(BJ)": 124.6, "PBE0-D3(BJ)": 128.7, "r²SCAN-D4": 106.3}, {"member": "Ir(EtCp)(cod) + HCOOH → Ir(HCOO)(cod) + EtCpH (EtCp is ethylcyclopentadienyl, C7H9) (cod is 1,5-cyclooctadiene, C8H12)", "note": "Its own record has doubts.", "ωB97M-V": 96.5, "PBE0-D3(BJ)": 97.6, "r²SCAN-D4": 74.9}, {"member": "MoH2(EtCp)2 + HCOOH → MoH2(EtCp)(HCOO) + EtCpH (EtCp is ethylcyclopentadienyl, C7H9)", "ωB97M-V": 147.7, "PW6B95-D3(BJ)": 154.6, "PBE0-D3(BJ)": 157.4, "r²SCAN-D4": 136.1}, {"member": "Ni(EtCp)2 + HCOOH → Ni(EtCp)(HCOO) + EtCpH (EtCp is ethylcyclopentadienyl, C7H9) (Ni(EtCp)2 as a triplet) (Ni(EtCp)(HCOO) as a triplet)", "ωB97M-V": 28.3, "PW6B95-D3(BJ)": 33.5, "PBE0-D3(BJ)": 31.6, "r²SCAN-D4": 38.8}, {"member": "Rh(EtCp)(CO)2 + HCOOH → Rh(HCOO)(CO)2 + EtCpH (EtCp is ethylcyclopentadienyl, C7H9)", "note": "Its own record has doubts.", "ωB97M-V": 66.3, "PW6B95-D3(BJ)": 71.2, "PBE0-D3(BJ)": 74.0, "r²SCAN-D4": 63.9}, {"member": "Rh(EtCp)(chd) + HCOOH → Rh(HCOO)(chd) + EtCpH (EtCp is ethylcyclopentadienyl, C7H9) (chd is 1,3-cyclohexadiene, C6H8)", "ωB97M-V": 95.0, "PW6B95-D3(BJ)": 98.0, "PBE0-D3(BJ)": 101.6, "r²SCAN-D4": 88.0}, {"member": "Rh(EtCp)(cod) + HCOOH → Rh(HCOO)(cod) + EtCpH (EtCp is ethylcyclopentadienyl, C7H9) (cod is 1,5-cyclooctadiene, C8H12)", "note": "Its own record has doubts.", "ωB97M-V": 71.5, "PW6B95-D3(BJ)": 72.7, "PBE0-D3(BJ)": 76.3, "r²SCAN-D4": 63.0}, {"member": "Ru(EtCp)(dmpd) + HCOOH → Ru(HCOO)(dmpd) + EtCpH (dmpd is 2,4-dimethylpentadienyl, C7H11) (EtCp is ethylcyclopentadienyl, C7H9)", "ωB97M-V": 153.7, "PW6B95-D3(BJ)": 152.3, "PBE0-D3(BJ)": 155.6, "r²SCAN-D4": 136.9}, {"member": "Ru(EtCp)2 + HCOOH → Ru(EtCp)(HCOO) + EtCpH (EtCp is ethylcyclopentadienyl, C7H9)", "ωB97M-V": 194.6, "PW6B95-D3(BJ)": 197.6, "PBE0-D3(BJ)": 201.1, "r²SCAN-D4": 185.0}], "agreement": {"margin": 4.0, "all methods": {"on_each_member's_sign": {"agree": 11, "disagree": 0}, "on_each_pair's_order": {"agree": 46, "disagree": 2, "too_close_to_tell": 7}}, "PBE0-D3(BJ) against ωB97M-V": {"on_each_member's_sign": {"agree": 11, "disagree": 0}, "on_each_pair's_order": {"agree": 50, "disagree": 0, "too_close_to_tell": 5}, "mean_difference": 4.84, "mean_absolute_difference_as_percent_of_the_mean_size": 5.0, "mean_absolute_difference_in_changes_between_members_as_percent_of_their_mean_size": 4.7}, "r²SCAN-D4 against ωB97M-V": {"on_each_member's_sign": {"agree": 11, "disagree": 0}, "on_each_pair's_order": {"agree": 46, "disagree": 2, "too_close_to_tell": 7}, "mean_difference": -4.64, "mean_absolute_difference_as_percent_of_the_mean_size": 16.2, "mean_absolute_difference_in_changes_between_members_as_percent_of_their_mean_size": 30.4}, "PW6B95-D3(BJ) against ωB97M-V": {"on_each_member's_sign": {"agree": 10, "disagree": 0}, "on_each_pair's_order": {"agree": 41, "disagree": 0, "too_close_to_tell": 4}, "mean_difference": 3.6, "mean_absolute_difference_as_percent_of_the_mean_size": 4.2, "mean_absolute_difference_in_changes_between_members_as_percent_of_their_mean_size": 7.2}}}, {"quantity": "the enthalpy of the fastest path's highest saddle over the free reactants at 298 K, in kJ/mol", "methods_and_checks": ["Single points in def2-TZVPD in PySCF, on ωB97X-D3(BJ) structures (or in a few cases ωB97X-V's) that the learned potential OrbMol-v2 proposed, with harmonic thermal terms. Each is one reaction of free molecules in the gas, which was listed by rule, and the pair may react faster in another way. Against measurements on small molecules, ωB97M-V missed three of our five marks. Its reaction enthalpies are off by 7 kJ/mol on average (8%) in 27 cases with no transition metal, which passed, and by 20 (24%) in 14 with one, which missed. Its 16 rates of abstraction are off threefold on average, which passed. Its 12 other rates are off twentyfold, and their changes between like cases by 106%, which missed. The worst are its only two of transition metals: Ti(NMe2)4 with NH3 is ten million times too slow, for no known reason, and Fe(CO)4 with H2, which changes spin, 20,000 times too fast. Its 20 activation energies are off by 7 kJ/mol (42%), which missed. In that order CCSD(T), which lacks that Ti case, is off by 6%, 16%, elevenfold, eightfold and 21%. Four more cases have no calculated rate. Nearly all the rates are of silanes and germanes, and none is of Mo, W, Ru, Rh or Ir, nor of an exchange between centres, a silylation, an addition to an oxo or a transfer of O."], "members": [{"member": "Co(EtCp)2 + HCOOH → Co(EtCp)(HCOO) + EtCpH (EtCp is ethylcyclopentadienyl, C7H9) (Co(EtCp)(HCOO) as a quartet)", "note": "Its own record has doubts.", "ωB97M-V": 49.1, "PW6B95-D3(BJ)": 59.1, "PBE0-D3(BJ)": 33.0, "r²SCAN-D4": 66.4}, {"member": "Ir(EtCp)(CO)2 + HCOOH → Ir(HCOO)(CO)2 + EtCpH (EtCp is ethylcyclopentadienyl, C7H9)", "note": "Its own record has doubts.", "ωB97M-V": 98.2, "PW6B95-D3(BJ)": 97.1, "PBE0-D3(BJ)": 81.7, "r²SCAN-D4": 57.6}, {"member": "Ir(EtCp)(chd) + HCOOH → Ir(HCOO)(chd) + EtCpH (EtCp is ethylcyclopentadienyl, C7H9) (chd is 1,3-cyclohexadiene, C6H8)", "ωB97M-V": 144.8, "PW6B95-D3(BJ)": 144.2, "PBE0-D3(BJ)": 130.7, "r²SCAN-D4": 103.0}, {"member": "Ir(EtCp)(cod) + HCOOH → Ir(HCOO)(cod) + EtCpH (EtCp is ethylcyclopentadienyl, C7H9) (cod is 1,5-cyclooctadiene, C8H12)", "note": "Its own record has doubts.", "ωB97M-V": 110.6, "PW6B95-D3(BJ)": 104.4, "PBE0-D3(BJ)": 91.8, "r²SCAN-D4": 59.0}, {"member": "MoH2(EtCp)2 + HCOOH → MoH2(EtCp)(HCOO) + EtCpH (EtCp is ethylcyclopentadienyl, C7H9)", "ωB97M-V": 137.7, "PW6B95-D3(BJ)": 127.4, "PBE0-D3(BJ)": 126.7, "r²SCAN-D4": 111.5}, {"member": "Ni(EtCp)2 + HCOOH → Ni(EtCp)(HCOO) + EtCpH (EtCp is ethylcyclopentadienyl, C7H9) (Ni(EtCp)2 as a triplet) (Ni(EtCp)(HCOO) as a triplet)", "ωB97M-V": 62.0, "PW6B95-D3(BJ)": 66.7, "PBE0-D3(BJ)": 47.8, "r²SCAN-D4": 38.2}, {"member": "Rh(EtCp)(CO)2 + HCOOH → Rh(HCOO)(CO)2 + EtCpH (EtCp is ethylcyclopentadienyl, C7H9)", "note": "Its own record has doubts.", "ωB97M-V": 93.7, "PW6B95-D3(BJ)": 96.0, "PBE0-D3(BJ)": 80.9, "r²SCAN-D4": 63.3}, {"member": "Rh(EtCp)(chd) + HCOOH → Rh(HCOO)(chd) + EtCpH (EtCp is ethylcyclopentadienyl, C7H9) (chd is 1,3-cyclohexadiene, C6H8)", "ωB97M-V": 115.5, "PW6B95-D3(BJ)": 117.8, "PBE0-D3(BJ)": 105.6, "r²SCAN-D4": 84.6}, {"member": "Rh(EtCp)(cod) + HCOOH → Rh(HCOO)(cod) + EtCpH (EtCp is ethylcyclopentadienyl, C7H9) (cod is 1,5-cyclooctadiene, C8H12)", "note": "Its own record has doubts.", "ωB97M-V": 104.6, "PW6B95-D3(BJ)": 103.9, "PBE0-D3(BJ)": 92.4, "r²SCAN-D4": 71.9}, {"member": "Ru(EtCp)(dmpd) + HCOOH → Ru(HCOO)(dmpd) + EtCpH (dmpd is 2,4-dimethylpentadienyl, C7H11) (EtCp is ethylcyclopentadienyl, C7H9)", "ωB97M-V": 159.1, "PW6B95-D3(BJ)": 148.9, "PBE0-D3(BJ)": 151.5, "r²SCAN-D4": 133.7}, {"member": "Ru(EtCp)2 + HCOOH → Ru(EtCp)(HCOO) + EtCpH (EtCp is ethylcyclopentadienyl, C7H9)", "ωB97M-V": 174.1, "PW6B95-D3(BJ)": 164.9, "PBE0-D3(BJ)": 170.5, "r²SCAN-D4": 150.7}], "agreement": {"margin": 4.0, "all methods": {"on_each_member's_sign": {"agree": 11, "disagree": 0}, "on_each_pair's_order": {"agree": 46, "disagree": 7, "too_close_to_tell": 2}}, "PW6B95-D3(BJ) against ωB97M-V": {"on_each_member's_sign": {"agree": 11, "disagree": 0}, "on_each_pair's_order": {"agree": 53, "disagree": 0, "too_close_to_tell": 2}, "mean_difference": -1.73, "mean_absolute_difference_as_percent_of_the_mean_size": 4.6, "mean_absolute_difference_in_changes_between_members_as_percent_of_their_mean_size": 17.0}, "PBE0-D3(BJ) against ωB97M-V": {"on_each_member's_sign": {"agree": 11, "disagree": 0}, "on_each_pair's_order": {"agree": 52, "disagree": 0, "too_close_to_tell": 3}, "mean_difference": -12.4, "mean_absolute_difference_as_percent_of_the_mean_size": 10.9, "mean_absolute_difference_in_changes_between_members_as_percent_of_their_mean_size": 11.0}, "r²SCAN-D4 against ωB97M-V": {"on_each_member's_sign": {"agree": 11, "disagree": 0}, "on_each_pair's_order": {"agree": 46, "disagree": 7, "too_close_to_tell": 2}, "mean_difference": -28.1, "mean_absolute_difference_as_percent_of_the_mean_size": 27.5, "mean_absolute_difference_in_changes_between_members_as_percent_of_their_mean_size": 38.8}}}]}